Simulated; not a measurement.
{"reaction": "RuCp2 + AlH3 → RuHCp + AlH2Cp", "what": "Exchange of ligands in the gas: Cp on Ru changes places with H on the Al of AlH3.", "abbreviations": {"Cp": "cyclopentadienyl, C5H5"}, "about": "One reaction of two uncharged molecules in the gas. The first is a precursor for atomic layer or chemical vapour deposition, a fragment of one or the product of its earlier exchanges, and the other a co-reactant, etchant, by-product or radical that it may meet. Such reactions run where doses overlap, and are only analogues of those on a surface. The reaction was listed by rule, so the same pair may react faster in another way, and its molecules may never have been made. Each is taken as a monomer, though some, such as BH3 and many of Al's, dimerise. Formulas show which atoms are joined, and no multiple bonds.", "method": {"program": "PySCF 2.15.1, in Gaussian basis sets with density fitting. Elements beyond Kr have scalar-relativistic core potentials, and lighter ones no relativity.", "search": "The learned potential OrbMol-v2 searched each molecule's shapes, conformers and spins. It sought the path from random guesses with the bonds half made, and by drawing the free molecules together, and followed each saddle down on both sides. Isomers of one complex are taken to interconvert freely.", "structures": "The lowest few forms of each molecule and the lowest path's saddles were relaxed in ωB97X-D3(BJ), in def2-TZVP with def2-SVP on C and H. So were that path's intermediates, and the reactants' complex and the deepest one where the potential binds them by over 34 kJ/mol, in one whole spin. That functional also gave the harmonic vibrations (by finite differences), the dipoles, the Mayer bond orders and the Hirshfeld charges, whose free atoms are spherical, spin-restricted Hartree–Fock ones.", "energies": "Single points on those structures in def2-TZVPD, with no counterpoise correction. ωB97M-V is the main method, and each molecule has the spin that is lowest in it. Open shells are unrestricted, and so is a singlet saddle, pair's complex or molecule with a partly filled d shell, where ωB97X-D3(BJ) finds that lower. Those states were tested for stability only in that functional, from which the others start. The d⁰ molecules of Cr, Ru and Os were tested too, unless a doubt says otherwise, but are taken as open shells only where all four functionals prefer that by 8 kJ/mol or more, since exact exchange favours it. Other singlet molecules are restricted and untested. r²SCAN has no exact exchange, and usually puts barriers too low. Spin–orbit coupling is left out, but for the levels of free O, OH and halogen atoms, which are from separate first-order PBE0 runs in our DFT code.", "thermal_terms": "Ideal gases at 1 bar, of rigid rotors with unscaled harmonic vibrations, each in one conformer. The entropy of modes under about 100 cm⁻¹ is damped by Grimme's formula. All the methods share these terms.", "rates": "Transition-state theory from the free reactants over each saddle, with Eckart's tunnelling. That is in series with their meeting, as hard spheres 5 Å across, and with the products' parting, by detailed balance with such a meeting (or for a single product, with its falling apart at kT/h). They're forward rates, in the limit of high pressure, with any complex in a steady state. An error of 10 kJ/mol changes one eightfold at 300 °C. The shared entropies' error can be tenfold too, and isn't in the spread."}, "known_errors": ["Against measurements on small molecules, ωB97M-V missed three of our five marks. Its reaction enthalpies are off by 7 kJ/mol on average (8%) in 27 cases with no transition metal, which passed, and by 20 (24%) in 14 with one, which missed. Its 16 rates of abstraction are off threefold on average, which passed. Its 12 other rates are off twentyfold, and their changes between like cases by 106%, which missed. The worst are its only two of transition metals: Ti(NMe2)4 with NH3 is ten million times too slow, for no known reason, and Fe(CO)4 with H2, which changes spin, 20,000 times too fast. Its 20 activation energies are off by 7 kJ/mol (42%), which missed. In that order CCSD(T), which lacks that Ti case, is off by 6%, 16%, elevenfold, eightfold and 21%. Four more cases have no calculated rate. Nearly all the rates are of silanes and germanes, and none is of Mo, W, Ru, Rh or Ir, nor of an exchange between centres, a silylation, an addition to an oxo or a transfer of O.", "In 47 random cases with a rate, most of them small, a separate search from other random starts gave one over ten times higher in 1 (2%), by 300,000 times, and over ten times lower in 2.", "DFT refines only the potential's lowest saddle for a stage, unless that fails. "], "molecules": {"RuCp2": {"spin": "singlet", "reacting_bonds": ["Ru–C 2.17 Å, order 0.49; summed over that group's 5 donor atoms, 2.44"], "charges_e": ["Ru +0.30"], "dipole_D": 0.0, "symmetry_number": 10}, "AlH3": {"spin": "singlet", "reacting_bonds": ["Al–H 1.59 Å, order 0.95"], "charges_e": ["Al +0.49"], "dipole_D": 0.0, "symmetry_number": 6}, "RuHCp": {"spin": "singlet", "reacting_bonds": ["Ru–H 1.66 Å, order 0.91"], "charges_e": ["Ru +0.30"], "dipole_D": 2.26, "symmetry_number": 1}, "AlH2Cp": {"spin": "singlet", "reacting_bonds": ["Al–C 2.23 Å, order 0.35; summed over that group's 5 donor atoms, 1.88"], "charges_e": ["Al +0.40"], "dipole_D": 1.88, "symmetry_number": 1}}, "reaction_enthalpy_at_298_K_kJ_mol": {"ωB97M-V": 276.6, "PW6B95-D3(BJ)": 272.8, "PBE0-D3(BJ)": 274.3, "r²SCAN-D4": 271.7, "range": "4.9 kJ/mol, 2% of their mean size", "signs": "agree"}, "of_which_zero_point_kJ_mol": -1.7, "reaction_entropy_at_298_K_J_mol_K": 78.0, "ωB97M-V_reaction_free_energy_at_1_bar_kJ_mol": {"100 °C": 247.7, "200 °C": 240.2, "300 °C": 232.8, "400 °C": 225.4}, "paths": [{"whole_spin": "singlet", "tries": 80, "path": "The lowest found. A lower one may exist.", "stages": [{"saddle_between": "the reactants' complex and an intermediate with both the old and the new bonds, by descents on the potential, whose saddle is like this one", "imaginary_mode_cm-1": "392i", "enthalpy_over_the_free_reactants_at_298_K_kJ_mol": {"ωB97M-V": 73.3, "PW6B95-D3(BJ)": 63.3, "PBE0-D3(BJ)": 62.5, "r²SCAN-D4": 57.0, "range": "16.3 kJ/mol, 25% of their mean size", "signs": "agree"}, "of_which_zero_point_kJ_mol": 5.5, "entropy_at_298_K_J_mol_K": -133.1, "parting": ["Ru–C 2.16 Å, order 0.43; summed over that group's 5 donor atoms, 1.65", "Al–H 1.61 Å, order 0.76"], "forming": ["Ru–H 2.21 Å, order 0.18", "Al–C 2.28 Å, order 0.37; summed over that group's 5 donor atoms, 0.45"], "other_bonds_between_the_two": ["Ru–Al 2.91 Å, order 0.23"], "charge_on_the_first_reactants_atoms_e": 0.27, "structure_Å": "Ru 0.00 0.00 0.00; C -1.51 -0.89 -1.22; H -1.88 -1.90 -1.10; C -2.06 0.29 -0.63; H -2.92 0.32 0.04; C -1.26 1.40 -1.04; H -1.40 2.44 -0.73; C -0.23 0.93 -1.90; H 0.54 1.54 -2.38; C -0.37 -0.50 -2.02; H 0.24 -1.16 -2.63; C 1.08 -0.77 2.30; H 0.61 -0.87 3.28; C 1.86 0.34 1.87; H 2.38 1.04 2.53; C 2.21 0.10 0.48; H 2.89 0.72 -0.10; C 1.78 -1.21 0.14; H 2.03 -1.76 -0.77; C 0.96 -1.68 1.21; H 0.47 -2.65 1.26; Al 0.23 1.91 2.18; H 0.28 1.88 3.77; H 0.75 3.22 1.44; H -1.03 1.08 1.62"}, {"no_saddle_in_DFT": "On the potential the free products can fall together into an intermediate with both the old and the new bonds with no barrier. ωB97X-D3(BJ) single points at 21 places on that approach, from +6 to -334 kJ/mol over those molecules in their lowest spins, rise by 11 kJ/mol, so there may be a barrier of up to about that, but a search from their top found no saddle of this reaction."}], "lowest_complexes_found": [{"what": "an intermediate with both the old and the new bonds", "enthalpy_over_the_free_reactants_at_298_K_kJ_mol": {"ωB97M-V": -25.5, "PW6B95-D3(BJ)": -23.9, "PBE0-D3(BJ)": -40.5, "r²SCAN-D4": -49.5, "range": "25.6 kJ/mol, 73% of their mean size", "signs": "agree"}, "entropy_at_298_K_J_mol_K": -134.1, "parting": ["Ru–C 2.34 Å, order 0.43; summed over that group's 5 donor atoms, 0.88", "Al–H 1.80 Å, order 0.46"], "forming": ["Ru–H 1.68 Å, order 0.48", "Al–C 2.01 Å, order 0.79; summed over that group's 5 donor atoms, 1.06"], "other_bonds_between_the_two": ["Ru–Al 2.38 Å, order 0.59", "Ru–H 1.69 Å, order 0.46"], "charge_on_the_first_reactants_atoms_e": 0.0}]}], "rates": {"°C": [100, 200, 300, 400], "log10_rate_constant_cm3_per_molecule_and_s": {"ωB97M-V": [-44.2, -36.0, -30.7, -26.9], "PW6B95-D3(BJ)": [-43.7, -35.6, -30.3, -26.6], "PBE0-D3(BJ)": [-43.9, -35.8, -30.5, -26.7], "r²SCAN-D4": [-43.5, -35.5, -30.2, -26.5], "range": [0.7, 0.5, 0.5, 0.4]}, "ωB97M-V_log10_chance_per_collision": [-34.8, -26.7, -21.4, -17.7], "ωB97M-V_limited_at_300_°C_by": "the products' parting, so this is only a ceiling, and the need to line up can make the real rate far lower", "ωB97M-V_tunnelling_factor_at_the_highest_saddle": [1.0, 1.0, 1.0, 1.0]}, "doubts": ["Some of these results are doubtful; see the notes after them."], "notes_on_the_results": {"doubts": ["A stage of the singlet path has no saddle in DFT, and its rate takes that stage to be no bottleneck."]}, "run_times": ["search over shapes, conformers and spins, with the learned potential OrbMol-v2, 4 runs (4 to 21 atoms): 13 to 160 s each on 4 vCPUs (AMD EPYC, Intel Xeon).", "ωB97X-D3(BJ) relaxations and vibrations, and single points in four functionals, in PySCF, 2 runs (12 to 21 atoms): 565 to 1,878 s each on 8 vCPUs (AMD EPYC).", "ωB97X-D3(BJ) relaxations and vibrations, and single points in four functionals, in PySCF, 2 runs (4 to 13 atoms): 15 to 369 s each on 4 vCPUs (AMD EPYC, Intel Xeon).", "search for a reaction's path, with the learned potential OrbMol-v2 (25 atoms): 1,002 s on 16 vCPUs (AMD EPYC).", "ωB97X-D3(BJ) saddle search and vibrations, and single points in four functionals, in PySCF (25 atoms): 3,459 s on 8 vCPUs (AMD EPYC).", "ωB97X-D3(BJ) single points along a path, and a saddle search from its top, in PySCF (25 atoms): 4,249 s on 8 vCPUs (AMD EPYC).", "ωB97X-D3(BJ) relaxation of a complex, its vibrations, and single points in four functionals, in PySCF (25 atoms): 3,477 s on 8 vCPUs (AMD EPYC)."]}